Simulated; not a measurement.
{"material": "I4/mmm MoSi₂(101) on I4₁/a SrAu₂O₄(112)", "family": "metals on semiconductors and insulators", "design": {"substrate": "SrAu2O4", "film": "MoSi2", "fit": 1}, "method": "One abrupt interface between two stoichiometric slabs in vacuum, at 0 K, with the film strained to the substrate. Each crystal was relaxed beforehand in r²SCAN+rVV10 in VASP. The learned potential PET-MAD ranked its faces and endings, and with D3 chose the arrangement, and but for a ferromagnet set the film's thinning and inner displacements and each slab's far face, which DFT holds as they are. r²SCAN+rVV10 in our DFT code (PAW, 480 eV, dipole correction) relaxed up to 6 Å on each side of the interface, and the same atoms of each slab alone, for up to three pairs of endings. The values are those of the pair with the highest work of separation less what its two cuts cost in the potential. Band edges are those of the unstrained bulk crystals in HSE06, plus any spin–orbit shift from r²SCAN in VASP, lined up by the atoms' potentials in each slab's middle, and followed to the interface along any field there.", "check_against_measurements": {"summary": "The barriers were compared with published measurements on 249 pairs, whatever face was measured and with a pair's two barriers related by its measured gap, and were 0.45 eV off for electrons and 0.53 for holes (root mean square), with the largest misses on wide gaps. Their differences between two substrates under one metal beat predicting none, though for electrons only narrowly without the gaps of over 5 eV, but those between two metals on one substrate didn't: they were 0.44 eV off against 0.38, though 70% of those measured at 0.2 eV or more had the right sign. The works were compared with those of 62 pairs, mostly from liquid drops on ceramics or glass and then raised by 28% (the median by which the solid metals' calculated surface energies exceed their liquids' measured surface tensions), and were 0.76 J/m² too high on average, most of all on nitrides, SiC and diamond, and their differences were worse than predicting none (1.04 against 0.54 J/m²). The dipole is unchecked. Where two metals' barriers were calculated to differ by 0.65 eV or more, the measured difference was typically a third of that, so a ranking of metals is the calculation's, and may not hold in real contacts. The 25 electron barriers that were calculated at 0.6 eV or less, with 1.5 eV or more for holes, were 0.5 eV too low on average. About a fifth of the library was added after this comparison: most of its magnets, ordered alloys and semimetals, every crystal of over 24 atoms, and those with Pr, Nd or a noble gas. Eleven electron barriers with those metals, seven of them Cr's, were then 0.77 eV off, or 0.43 without Cr on BN, which was 2.2 eV too low. Three more were stopped unfinished.", "properties": {"electron barrier": {"bar": "missed, with an error in a change of substrate of 0.63 eV, against a bar of 0.40 and 1.31 for predicting no change", "least_change_taken_as_resolved": "0.65 eV"}, "hole barrier": {"bar": "missed, with an error in a change of substrate of 0.80 eV, against a bar of 0.40 and 1.71 for predicting no change", "least_change_taken_as_resolved": "0.8 eV"}}, "failed": {"a barrier's change between two metals on one substrate": "an error of 0.44 eV, against a bar of 0.40 and 0.38 for predicting no change", "work of separation": "an error in a change of 1.04 J/m², against a bar of 0.45 and 0.54 for predicting no change"}}, "warnings": ["Nothing tests whether the two crystals would react, or whether this interface could be grown. Other faces, endings or oxygen contents can give very different values."], "caution": "Some of these results are doubtful; see the notes after them.", "substrate": {"formula": "SrAu2O4", "space_group": "I4_1/a", "lattice_lengths_A": [6.176, 6.176, 10.201], "face": "(112)", "cells_in_the_ending": 1, "outer_planes_before_relaxing": "AuO, O at 0.5 Å, O at 0.9 Å, Sr₂Au₂O₂ at 1.7 Å", "hse06_gap_eV": 3.13, "spin_orbit_coupling_included": true, "bare_ionisation_energy_eV": 7.63, "bare_electron_affinity_eV": 4.5}, "film": {"formula": "MoSi2", "space_group": "I4/mmm", "lattice_lengths_A": [3.198, 3.198, 7.817], "face": "(101)", "cells_in_the_ending": 1, "outer_planes_before_relaxing": "Si, Mo at 1.0 Å, Si at 2.0 Å, Si at 3.0 Å", "bare_work_function_eV": 5.07}, "fit": "4 cells of MoSi₂(101) on 1 of SrAu₂O₄(112), with [010] along [11-1], in 58.6 Å² and 132 atoms; the film is strained by +5.0% and +3.4% in the plane and −1.8% along its normal", "values": {"electron_barrier_eV": 0.7, "hole_barrier_eV": 2.42, "work_of_separation_J_per_m2": 3.59, "shortest_distance_across_A": 1.66, "interface_dipole_eV": -0.14}, "standard_errors": {"electron_barrier_eV": 0.14, "hole_barrier_eV": 0.14}, "definitions": {"electron_barrier_eV": "The substrate's conduction edge less the Fermi level.", "hole_barrier_eV": "The Fermi level less the substrate's valence edge.", "work_of_separation_J_per_m2": "The energy to part the interface into two relaxed slabs, with the film still strained.", "shortest_distance_across_A": "The shortest distance between an atom of the substrate and one of the film.", "interface_dipole_eV": "How far joining raises the film's levels against the substrate's, from where a common vacuum level puts them.", "standard_errors": "Rough allowances for tied endings, a field in a slab or charge in r²SCAN's bands. They aren't statistical, and leave out the method's own error."}, "search": ["the learned potential PET-MAD, with D3's dispersion, relaxed 32 placings, and has a work of separation of 3.84 J/m² for this one", "SrAu₂O₄ ends, before relaxing and in one cell of its face, in AuO, O at 0.5 Å, O at 0.9 Å, Sr₂Au₂O₂ at 1.7 Å", "MoSi₂ ends, before relaxing and in one cell of its face, in Si, Mo at 1.0 Å, Si at 2.0 Å, Si at 3.0 Å"], "other_endings": [], "bonding": "shortest distance across 1.66 Å (Si–O, the film's atom first); contacts within 1.17 times their covalent radii and 0.7 Å of both atoms' shortest: Si–O 5.1 per nm² at 1.66–1.69 Å, Mo–O 5.1 per nm² at 2.31–2.41 Å, Si–Au 3.4 per nm² at 2.39–2.44 Å, Mo–Au 3.4 per nm² at 2.77–2.78 Å", "structure": {"cell_A": [[6.714, 0.0, 0.0], [0.0, 8.734, 0.0], [0.0, 0.0, 44.8]], "symbols": "Au O O O O Sr Sr Au Au O O O O Au Au O O O O Sr Sr Au Au O O O O Au Au O O O O Sr Sr Au Au O O O O Au Au O O O O Sr Sr Au Au O O O O Au Au O O O O Sr Sr Au Au O O O O Au Au O O O O Sr Sr Au Au O O O O Au Si Mo Si Si Mo Si Si Mo Si Si Mo Si Si Mo Si Si Mo Si Si Mo Si Si Mo Si Si Mo Si Si Mo Si Si Mo Si Si Mo Si Si Mo Si Si Mo Si Si Mo Si Si Mo Si", "substrate_atoms": 84, "positions_from_the_learned_potential_A": [[2.61, 5.67, 7.19], [3.78, 4.12, 6.88], [4.52, 0.53, 7.5], [6.04, 6.73, 7.73], [1.69, 4.52, 8.51], [2.65, 2.08, 8.31], [5.8, 4.29, 8.37], [1.0, 7.52, 8.42], [4.37, 7.58, 8.43], [0.13, 1.97, 8.67], [2.68, 8.35, 9.18], [4.19, 5.89, 9.61], [4.53, 2.78, 9.99], [5.75, 1.17, 10.09], [2.31, 5.42, 10.2], [0.12, 8.26, 10.21], [0.45, 4.97, 10.75], [2.07, 2.49, 11.02], [4.68, 0.35, 11.63], [5.44, 6.61, 11.71], [2.1, 0.03, 11.7], [3.75, 3.28, 11.76], [0.39, 3.28, 11.78], [2.84, 6.27, 11.92], [5.43, 4.07, 12.54], [0.32, 1.6, 12.88], [0.7, 7.13, 13.33], [1.81, 5.46, 13.43], [5.17, 1.09, 13.43], [2.92, 3.78, 13.53], [3.3, 0.58, 13.98], [4.91, 6.85, 14.32], [0.79, 4.66, 14.97], [1.55, 2.18, 15.09], [4.91, 4.37, 15.09], [6.59, 7.64, 15.09], [3.23, 7.64, 15.09], [5.67, 1.89, 15.21], [1.55, 8.44, 15.86], [3.16, 5.97, 16.2], [3.54, 2.77, 16.65], [4.65, 1.09, 16.75], [1.29, 5.46, 16.75], [5.76, 8.15, 16.85], [6.14, 4.95, 17.29], [1.03, 2.48, 17.64], [3.63, 0.3, 18.28], [4.39, 6.55, 18.4], [1.03, -0.0, 18.4], [2.71, 3.28, 18.4], [6.07, 3.28, 18.4], [1.79, 6.25, 18.52], [4.39, 4.07, 19.17], [6.0, 1.6, 19.51], [6.38, 7.13, 19.96], [0.78, 5.46, 20.06], [4.13, 1.09, 20.06], [1.88, 3.78, 20.16], [2.27, 0.58, 20.61], [3.87, 6.85, 20.95], [6.48, 4.69, 21.66], [0.57, 2.21, 21.71], [3.86, 4.31, 21.66], [5.54, 7.64, 21.72], [2.18, 7.64, 21.69], [4.69, 1.89, 21.85], [0.5, 8.45, 22.46], [2.03, 5.92, 22.77], [2.54, 2.8, 23.23], [3.6, 1.11, 23.33], [0.2, 5.47, 23.43], [4.72, 8.14, 23.5], [5.05, 5.0, 23.95], [0.03, 2.59, 24.32], [2.43, 0.21, 24.69], [3.23, 6.41, 24.74], [0.01, 0.15, 24.9], [1.75, 3.09, 25.33], [5.09, 3.4, 25.13], [0.62, 6.29, 25.38], [3.41, 4.1, 26.14], [5.14, 1.77, 26.3], [6.7, 7.81, 27.31], [3.38, 0.07, 26.56], [5.07, 0.94, 37.92], [5.07, 3.51, 37.16], [3.39, 1.72, 36.27], [3.39, 4.16, 35.33], [5.07, 2.32, 34.31], [3.39, 0.48, 33.35], [3.39, 2.94, 32.4], [5.06, 1.09, 31.45], [5.03, 3.65, 30.43], [3.36, 1.68, 29.46], [0.04, 4.23, 28.58], [5.13, 2.38, 27.84], [3.39, 5.31, 37.92], [3.39, 7.87, 37.16], [1.71, 6.08, 36.27], [1.71, 8.53, 35.33], [3.39, 6.69, 34.31], [1.71, 4.84, 33.35], [1.72, 7.29, 32.42], [3.39, 5.46, 31.41], [3.38, 8.0, 30.47], [1.62, 6.05, 29.48], [5.15, 8.6, 28.7], [3.41, 6.85, 28.03], [1.71, 0.94, 37.92], [1.71, 3.51, 37.16], [0.03, 1.72, 36.27], [0.03, 4.16, 35.33], [1.71, 2.32, 34.31], [0.03, 0.48, 33.35], [0.03, 2.93, 32.39], [1.71, 1.09, 31.44], [1.76, 3.63, 30.4], [0.05, 1.73, 29.57], [3.4, 4.2, 28.47], [1.62, 2.44, 27.65], [0.03, 5.31, 37.92], [0.03, 7.87, 37.16], [5.07, 6.08, 36.27], [5.07, 8.53, 35.33], [0.03, 6.69, 34.31], [5.07, 4.84, 33.35], [5.06, 7.29, 32.42], [0.03, 5.44, 31.45], [0.05, 7.95, 30.53], [5.17, 6.06, 29.5], [1.59, 8.63, 28.65], [0.2, 6.17, 26.96]], "relaxed_positions_A": [[2.61, 5.67, 7.19], [3.78, 4.12, 6.88], [4.52, 0.53, 7.5], [6.04, 6.73, 7.73], [1.69, 4.52, 8.51], [2.65, 2.08, 8.31], [5.8, 4.29, 8.37], [1.0, 7.52, 8.42], [4.37, 7.58, 8.43], [0.13, 1.97, 8.67], [2.68, 8.35, 9.18], [4.19, 5.89, 9.61], [4.53, 2.78, 9.99], [5.75, 1.17, 10.09], [2.31, 5.42, 10.2], [0.12, 8.26, 10.21], [0.45, 4.97, 10.75], [2.07, 2.49, 11.02], [4.68, 0.35, 11.63], [5.44, 6.61, 11.71], [2.1, 0.03, 11.7], [3.75, 3.28, 11.76], [0.39, 3.28, 11.78], [2.84, 6.27, 11.92], [5.43, 4.07, 12.54], [0.32, 1.6, 12.88], [0.7, 7.13, 13.33], [1.81, 5.46, 13.43], [5.17, 1.09, 13.43], [2.92, 3.78, 13.53], [3.3, 0.58, 13.98], [4.91, 6.85, 14.32], [0.79, 4.66, 14.97], [1.55, 2.18, 15.09], [4.91, 4.37, 15.09], [6.59, 7.64, 15.09], [3.23, 7.64, 15.09], [5.67, 1.89, 15.21], [1.55, 8.44, 15.86], [3.16, 5.97, 16.2], [3.54, 2.77, 16.65], [4.65, 1.09, 16.75], [1.29, 5.46, 16.75], [5.76, 8.15, 16.85], [6.14, 4.95, 17.29], [1.03, 2.48, 17.64], [3.63, 0.3, 18.28], [4.39, 6.55, 18.4], [1.03, 0.0, 18.4], [2.71, 3.28, 18.4], [6.07, 3.28, 18.4], [1.79, 6.25, 18.52], [4.39, 4.07, 19.17], [6.0, 1.6, 19.51], [6.38, 7.13, 19.96], [0.78, 5.46, 20.06], [4.13, 1.09, 20.06], [1.88, 3.78, 20.16], [2.27, 0.58, 20.61], [3.87, 6.85, 20.95], [6.5, 4.69, 21.66], [0.57, 2.2, 21.71], [3.88, 4.3, 21.65], [5.55, 7.63, 21.71], [2.18, 7.64, 21.69], [4.71, 1.88, 21.83], [0.51, 8.43, 22.45], [2.06, 5.93, 22.77], [2.57, 2.78, 23.17], [3.62, 1.09, 23.3], [0.23, 5.46, 23.43], [4.73, 8.12, 23.49], [5.08, 4.97, 23.93], [0.05, 2.53, 24.28], [2.44, 0.16, 24.64], [3.25, 6.34, 24.76], [0.02, 0.13, 24.89], [1.8, 3.02, 25.27], [5.1, 3.34, 25.09], [0.61, 6.29, 25.36], [3.42, 4.03, 26.08], [5.12, 1.76, 26.32], [6.67, 7.82, 27.29], [3.39, 0.06, 26.51], [5.04, 0.99, 37.95], [5.04, 3.56, 37.19], [3.36, 1.77, 36.3], [3.36, 4.21, 35.35], [5.04, 2.38, 34.34], [3.36, 0.53, 33.38], [3.36, 3.0, 32.42], [5.04, 1.15, 31.48], [4.99, 3.68, 30.44], [3.33, 1.78, 29.41], [-0.02, 4.34, 28.63], [5.17, 2.47, 27.83], [3.36, 5.36, 37.95], [3.36, 7.93, 37.19], [1.68, 6.14, 36.3], [1.68, 8.58, 35.35], [3.36, 6.74, 34.34], [1.68, 4.9, 33.38], [1.69, 7.35, 32.43], [3.35, 5.52, 31.44], [3.35, 8.07, 30.5], [1.57, 6.14, 29.49], [5.07, 8.67, 28.72], [3.4, 6.9, 28.06], [1.68, 0.99, 37.95], [1.68, 3.56, 37.19], [0.0, 1.77, 36.3], [0.0, 4.21, 35.35], [1.68, 2.38, 34.34], [0.0, 0.53, 33.38], [0.0, 3.0, 32.41], [1.68, 1.15, 31.47], [1.73, 3.68, 30.4], [0.01, 1.79, 29.58], [3.37, 4.28, 28.48], [1.48, 2.6, 27.61], [0.01, 5.36, 37.95], [0.01, 7.93, 37.19], [5.04, 6.14, 36.3], [5.04, 8.58, 35.35], [0.0, 6.74, 34.34], [5.04, 4.9, 33.38], [5.04, 7.36, 32.43], [0.01, 5.5, 31.49], [0.02, 8.01, 30.54], [5.14, 6.13, 29.53], [1.63, 8.7, 28.65], [0.15, 6.18, 26.95]], "largest_force_eV_per_A": 0.032}, "notes_on_the_results": {"known_limit": "An outer plane is only partly filled on SrAu₂O₄(112) (which keeps AuO of a plane of Au₂O₂). Such a face's bare levels may be far from a real surface's, and so may the line-up where the crystals hardly bond. The crystals have begun to react or mix, which the values include, where atoms have lost at least half of their shortest bonds to their own crystal and are bonded to the other: 1 O of SrAu₂O₄ (from Sr to Si). Against measurements of liquid metals on crystals with a gap, this method's works of separation did worse than predicting no change. They are those of ideal, clean faces, and can be many times the measured ones, above all on diamond, SiC and nitrides. Our DFT code often warns that a k-mesh, which is shifted off Γ, lacks the crystal's symmetry. For 107 bulk crystals with that warning, the HSE06 gaps were within 0.1 eV of VASP's. Its effect on the slabs is untested.", "warnings": ["The slab of SrAu₂O₄ carries a field, by which its levels are put 0.94 eV lower at the interface than in its middle. The values are less sure for that.", "Alone, the slab of SrAu₂O₄ has states deep in its gap, as a face that isn't fully reconstructed does. Its bare levels, the dipole and the work may therefore be far from a real surface's.", "The interface has rearranged, moving an atom of O in SrAu₂O₄ by 1.6 Å. The work includes that, and another search could end elsewhere."]}, "run_times": ["structure search with the learned potential PET-MAD and D3 (132 atoms): 361 s on 16 vCPUs (AMD EPYC).", "r²SCAN+rVV10 potentials and edges of a bulk crystal in our DFT code (14 atoms): 7 s on 16 vCPUs (AMD EPYC).", "HSE06 band edges of a bulk crystal in our DFT code (14 atoms): 14 s on 16 vCPUs (AMD EPYC).", "r²SCAN+rVV10 relaxation of a slab in our DFT code, 3 runs (48 to 132 atoms): 29 to 379 s each on 16 vCPUs (AMD EPYC).", "r²SCAN+rVV10 single point of a slab in our DFT code, 3 runs (48 to 132 atoms): 21 to 359 s each on 16 vCPUs (AMD EPYC)."]}